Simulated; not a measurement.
{"formula": "BaAtCl", "space_group": "Pnma", "property": "Bader charges", "method": {"name": "r²SCAN+rVV10, with Bader's analysis of the density", "program": "our DFT code", "known_error": "In our tests on over 100 crystals, our DFT code's and VASP's mean charges of an element differed by 0.01 e in the median, and by about 0.3 e at most, in perchlorates, where our DFT code's match a calculation with all the electrons."}, "notes": ["A Bader charge is not an oxidation state: in a salt it's usually smaller, and in an alloy it also counts how the atoms share the space.", "Our own script averages the atoms' charges, and gives any maximum of the density on a bond between two like atoms of a non-metal or metalloid to those atoms.", "The values leave out spin–orbit coupling.", "The remaining notes are on the crystal's structure and ground state.", "Nearly all the compounds of At from which the hull is built are copies of like elements' compounds, so a missing competing phase is likelier than usual.", "Spin–orbit coupling, left out unless a result names it, is strong in At. In our r²SCAN tests it raised four astatides' formation energies by 0.2 eV per At atom, lowered KAtF₄'s by as much, and narrowed the astatides' gaps by up to 0.9 eV.", "The gap in r²SCAN+rVV10 is typically 20 to 30% too narrow, by our tests.", "With spin–orbit coupling a gap in r²SCAN+rVV10 is usually too narrow, so it needn't be nearer the real one than the gap without."], "structure": {"cell": {"a": 8.683, "b": 5.061, "c": 9.768}, "sites": [["Ba", "4c", 0.2124, 0.25, 0.1173], ["At", "4c", 0.4791, 0.25, 0.8283], ["Cl", "4c", 0.354, 0.25, 0.4323]], "relaxed_in": "r²SCAN+rVV10", "starting_structure": "a guess, made by putting other elements into another crystal's structure, with its cell estimated from like compounds, by learned potentials and a fit to DFT's volumes"}, "values": {"mean_charges_e": {"Ba": 1.54, "At": -0.71, "Cl": -0.84}, "mean_basin_volumes_Å3": {"Ba": 27.2, "At": 49.7, "Cl": 30.4}}, "ground_state": {"method": "r²SCAN+rVV10", "program": "our DFT code", "energy_above_hull_meV_per_atom": 0, "magnetic_order": "none"}, "run_times": {"this_property": ["Our DFT code, r²SCAN+rVV10 single point with Bader charges (12 atoms, 90 k-points): 45 s on 4 vCPUs (Intel Xeon)."]}}